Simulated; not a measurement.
{"formula": "Ca6InN5", "space_group": "P6_3/mcm", "property": "phonon spectrum", "method": {"name": "harmonic phonons by finite displacements in r²SCAN", "program": "Our DFT code for the forces and phonopy 4.13 for the interpolation, with our own scripts for the force constants and sums", "known_error": "In our tests of r²SCAN, 11 of 136 crystals with a measured structure had an imaginary mode, and in 7 crystals whose lowest mode was at 20i to 73i cm⁻¹, VASP's lay within 9 cm⁻¹ of it."}, "notes": ["The force constants are from frozen waves at 4 distinct wavevectors, on a superlattice that is at least 12 Å across.", "The LO–TO splitting is from Born charges and ε∞ found by perturbation theory in our DFT code with r²SCAN.", "The zone's boundary is listed only where a wave doubles the cell.", "A negative frequency is an imaginary one."], "caution": "Some of these results are doubtful; see the notes after them.", "values": {"has_imaginary_modes": true, "most_imaginary_frequency_cm-1": -75, "most_imaginary_at": "M", "highest_frequency_cm-1": 715, "optical_frequencies_at_gamma_cm-1": [-39, -39, 69, 69, 69, 72, 80, 80, 91, 93, 93, 110, 111, 111, 112, 112, 144, 144, 144, 156, 161, 161, 174, 174, 182, 194, 216, 237, 237, 239, 239, 242, 242, 248, 248, 263, 263, 280, 280, 286, 290, 290, 292, 299, 299, 302, 302, 318, 324, 329, 343, 343, 343, 346, 350, 350, 404, 404, 414, 414, 443, 463, 523, 643, 643, 645, 645, 698, 698], "frequencies_at_zone_boundary_cm-1": {"M": [-75, -68, -66, 62, 62, 67, 75, 97, 98, 98, 105, 105, 112, 125, 135, 137, 147, 149, 151, 154, 159, 160, 169, 169, 184, 190, 192, 198, 203, 210, 214, 215, 222, 228, 229, 234, 237, 239, 240, 246, 254, 262, 274, 274, 286, 299, 299, 304, 305, 306, 310, 318, 319, 320, 320, 321, 389, 391, 392, 428, 430, 431, 431, 433, 435, 445, 648, 654, 658, 670, 711, 711], "L": [-73, -73, -12, -12, 64, 64, 100, 100, 100, 100, 108, 108, 123, 123, 129, 129, 144, 144, 150, 150, 156, 156, 172, 172, 175, 175, 191, 191, 204, 204, 218, 218, 225, 225, 232, 232, 240, 240, 254, 254, 264, 264, 273, 273, 291, 291, 293, 293, 309, 309, 314, 314, 315, 315, 320, 320, 391, 391, 410, 410, 430, 430, 433, 433, 441, 441, 651, 651, 664, 664, 711, 711], "A": [-30, -30, -30, -30, 67, 67, 72, 72, 72, 72, 92, 92, 92, 92, 100, 100, 102, 102, 146, 146, 146, 146, 164, 164, 164, 164, 177, 177, 196, 196, 230, 230, 230, 230, 261, 261, 262, 262, 262, 262, 279, 279, 279, 279, 298, 298, 304, 304, 304, 304, 314, 314, 345, 345, 347, 347, 347, 347, 409, 409, 409, 409, 437, 437, 520, 520, 644, 644, 644, 644, 698, 698]}, "dispersion_cm-1": {"(ζ, 0, 0)": {"ζ = 0": [-39, -39, 0, 0, 0, 69, 69, 69, 72, 80, 80, 91, 93, 110, 111, 111, 112, 112, 143, 144, 144, 156, 161, 161, 166, 174, 174, 182, 194, 216, 237, 237, 239, 242, 242, 247, 248, 255, 263, 263, 280, 286, 290, 290, 291, 292, 299, 299, 302, 302, 318, 324, 329, 343, 343, 343, 346, 350, 404, 404, 410, 414, 414, 443, 463, 523, 643, 645, 645, 694, 698, 698], "ζ = 1/4*": [-53, 30, 32, 33, 34, 49, 49, 81, 86, 96, 97, 100, 103, 118, 121, 126, 133, 134, 138, 143, 146, 156, 160, 164, 174, 174, 184, 199, 203, 211, 221, 223, 228, 230, 238, 241, 247, 250, 261, 264, 267, 273, 274, 285, 289, 292, 299, 300, 308, 311, 312, 318, 324, 325, 330, 334, 362, 366, 393, 416, 422, 423, 428, 447, 451, 480, 645, 648, 657, 681, 704, 707], "ζ = 1/2": [-75, -68, -66, 62, 62, 67, 75, 97, 98, 98, 105, 105, 112, 125, 135, 137, 147, 149, 151, 154, 159, 160, 169, 169, 184, 190, 192, 198, 203, 210, 214, 215, 222, 228, 229, 234, 237, 239, 240, 246, 254, 262, 274, 274, 286, 299, 299, 304, 305, 306, 310, 318, 319, 320, 320, 321, 389, 391, 392, 428, 430, 431, 431, 433, 435, 445, 648, 654, 658, 670, 711, 711]}, "(ζ, ζ, 0)": {"ζ = 0": [-39, -39, 0, 0, 0, 69, 69, 69, 72, 80, 80, 91, 93, 110, 111, 111, 112, 112, 143, 144, 144, 156, 161, 161, 166, 174, 174, 182, 194, 216, 237, 237, 239, 242, 242, 247, 248, 255, 263, 263, 280, 286, 290, 290, 291, 292, 299, 299, 302, 302, 318, 324, 329, 343, 343, 343, 346, 350, 404, 404, 410, 414, 414, 443, 463, 523, 643, 645, 645, 694, 698, 698], "ζ = 1/3*": [-98, -79, 33, 33, 62, 72, 96, 96, 109, 109, 113, 113, 113, 115, 133, 133, 139, 143, 143, 158, 158, 158, 173, 174, 180, 180, 199, 199, 204, 204, 209, 209, 229, 231, 231, 234, 247, 247, 252, 252, 253, 261, 261, 278, 279, 279, 301, 304, 304, 311, 311, 312, 312, 319, 326, 328, 398, 398, 406, 406, 414, 414, 435, 435, 444, 448, 653, 653, 662, 662, 711, 715], "ζ = 1/2": [-75, -68, -66, 62, 62, 67, 75, 97, 98, 98, 105, 105, 112, 125, 135, 137, 147, 149, 151, 154, 159, 160, 169, 169, 184, 190, 192, 198, 203, 210, 214, 215, 222, 228, 229, 234, 237, 239, 240, 246, 254, 262, 274, 274, 286, 299, 299, 304, 305, 306, 310, 318, 319, 320, 320, 321, 389, 391, 392, 428, 430, 431, 431, 433, 435, 445, 648, 654, 658, 670, 711, 711]}, "(0, 0, ζ)": {"ζ = 0": [-39, -39, 0, 0, 0, 69, 69, 72, 77, 80, 80, 91, 93, 93, 110, 111, 111, 112, 112, 144, 144, 144, 161, 161, 174, 174, 174, 182, 194, 216, 237, 237, 239, 239, 242, 242, 247, 248, 263, 263, 280, 280, 286, 290, 290, 292, 299, 299, 302, 302, 324, 329, 343, 343, 343, 346, 350, 350, 404, 404, 414, 414, 428, 443, 517, 523, 643, 643, 645, 645, 698, 698], "ζ = 1/4*": [-37, -37, -16, -16, 44, 70, 70, 71, 77, 77, 80, 92, 92, 94, 97, 97, 107, 132, 132, 133, 146, 146, 160, 160, 172, 172, 175, 180, 194, 204, 229, 229, 237, 237, 251, 251, 252, 265, 265, 268, 274, 279, 279, 284, 284, 301, 301, 303, 304, 304, 320, 321, 344, 344, 344, 346, 349, 349, 406, 406, 412, 412, 431, 442, 518, 522, 644, 644, 645, 645, 698, 698], "ζ = 1/2": [-30, -30, -30, -30, 67, 67, 72, 72, 72, 72, 92, 92, 92, 92, 100, 100, 102, 102, 146, 146, 146, 146, 164, 164, 164, 164, 177, 177, 196, 196, 230, 230, 230, 230, 261, 261, 262, 262, 262, 262, 279, 279, 279, 279, 298, 298, 304, 304, 304, 304, 314, 314, 345, 345, 347, 347, 347, 347, 409, 409, 409, 409, 437, 437, 520, 520, 644, 644, 644, 644, 698, 698]}}, "density_of_states": {"bin_width_cm-1": 40, "percent_of_modes": [1, 5, 9, 12, 9, 10, 12, 12, 5, 3, 7, 3, 0, 0, 0, 0, 5, 3], "percent_imaginary": 3.5}, "mean_frequency_cm-1": null, "zero_point_energy_meV_per_atom": null, "vibrational_entropy_J_per_K_mol_atoms": null, "isochoric_heat_capacity_J_per_K_mol_atoms": null}, "structure": {"cell": {"a": 6.464, "c": 12.29}, "sites": [["Ca", "12k", 0.4187, 0, 0.121], ["In", "2a", 0, 0, 0.25], ["N", "4d", "1/3", "2/3", 0], ["N", "6g", 0.6831, 0, 0.25]], "relaxed_in": "r²SCAN", "starting_structure": "a guess, made by putting other elements into another crystal's structure, and relaxing or resizing it with learned potentials"}, "ground_state": {"method": "r²SCAN", "program": "our DFT code", "energy_above_hull_meV_per_atom": 70, "magnetic_order": "none"}, "notes_on_the_results": {"notes": ["There are imaginary modes at 4 of the 4 wavevectors that were calculated. The lowest calculated mode is 75i cm⁻¹ at M. It has 83% of its kinetic energy on N and 16% on Ca, and moves the atoms mostly perpendicular to c. N moves furthest. So the crystal would distort at 0 K, unless zero-point motion prevents it. Heat can make such a structure stable, which harmonic phonons can't show. The interpolation between the waves goes down to 98i cm⁻¹, which may be its own error.", "The optical frequencies at Γ are without the shift of the longitudinal modes, which takes none above the highest.", "The sums over the modes don't count as values, since they need every mode to be real. With every imaginary mode, which is 3.5% of all, taken as a real one of the same size, the sums over the zone give a mean frequency of 266 cm⁻¹, a zero-point energy of 49.4 meV per atom, and at 298 K an entropy of 26.3 and a heat capacity of 21.2 J/(K·mol of atoms). The lowest gap in the spectrum runs from 523 to 643 cm⁻¹.", "The dispersion's lines are in the reciprocal axes of the conventional cell, and run from Γ up to the wave that doubles the primitive cell. A point with * is interpolated, which is least sure for the lowest branches, and can make a real mode imaginary. At ζ = 0 the longitudinal modes have their shift for that direction. A mode with * that lies below the lowest calculated one may be the interpolation's own error. Here the interpolation may well make the lowest modes too soft.", "The remaining notes are on the crystal's structure and ground state.", "At its size, the gap in r²SCAN is typically 20 to 40% too narrow, by our tests, and can be under half the real one."]}, "run_times": {"this_property": ["Our DFT code, r²SCAN single point, 38 runs: from 25 s (24 atoms, 192 k-points) to 4.0 min (48 atoms, 96 k-points) on 16 vCPUs, summing to 68 min.", "Our DFT code, r²SCAN DFPT permittivity and Born charges with their ground state (24 atoms, 75 k-points, further k-points of its own for the field's response): 56 s on 16 vCPUs (Intel Xeon).", "phonopy, phonon spectrum and thermal properties from given force constants (24 atoms): 4 s on 4 vCPUs (AMD EPYC).", "phonopy, phonon density of states from given force constants (24 atoms): 2 s on 4 vCPUs (AMD EPYC).", "phonopy, phonon dispersion from given force constants (24 atoms): 1 s on 4 vCPUs (AMD EPYC).", "Together these used 18 vCPU-hours."]}}